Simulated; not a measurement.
{"material": "F-43m AlP(110) on R3c ZnSnO₃(11-20)", "family": "junctions of semiconductors and insulators", "design": {"substrate": "ZnSnO3", "film": "AlP", "fit": 1}, "method": "One abrupt interface between two stoichiometric slabs in vacuum, at 0 K, with the film strained to the substrate. Indices are on the axes of each space group's standard setting. Each crystal was relaxed beforehand in r²SCAN+rVV10 in VASP. The learned potential PET-MAD ranked its faces and endings, and with D3 chose the arrangement, and but for magnetic metals and some other magnets set the film's thinning and inner displacements and each slab's far face, which DFT holds as they are. r²SCAN+rVV10 in our DFT code (PAW, 480 eV, dipole correction) relaxed up to 6 Å on each side of the interface, and the same atoms of each slab alone, for up to three pairs of endings. The values are those of the pair with the highest work of separation less the cost of its two cuts, which is the potential's less what the bare slabs gain in DFT. Band edges are those of the unstrained bulk crystals in HSE06, plus any spin–orbit shift from r²SCAN in VASP, lined up by the atoms' potentials in each slab's middle, and followed to the interface along any field there.", "check_against_measurements": {"summary": "The valence offsets were compared with published measurements on 103 pairs, whatever face was measured, and the conduction offsets on 40, many of them derived from measured gaps. They were 0.91 and 0.93 eV off (root mean square). Half of the valence offsets were within 0.38 eV, but 19 missed by over 1 eV, and the worst by 3.9 eV. Sorted afterwards, those with a face that is said to be made neutral by a partly filled plane, or with a warning of a field, did no better than predicting no change, and those with a gap of over 6 eV were about 1.2 eV off. The work and the dipole are unchecked. About a fifth of the library was added after this comparison: most of its magnets, ordered alloys and semimetals, every crystal of over 24 atoms, and those with Pr, Nd or a noble gas.", "properties": {"valence offset": {"bar": "missed, with a mean error in a change of 0.92 eV, against a bar of 0.35 and 1.76 for predicting no change", "least_change_taken_as_resolved": "0.95 eV"}, "conduction offset": {"bar": "missed, with a mean error in a change of 0.70 eV, against a bar of 0.35 and 1.42 for predicting no change", "least_change_taken_as_resolved": "0.95 eV"}}}, "known_limit": "Our DFT code often warns that a k-mesh, which is shifted off Γ, lacks the crystal's symmetry. For 107 bulk crystals with that warning, the HSE06 gaps were within 0.1 eV of VASP's. Its effect on the slabs is untested.", "warnings": ["Nothing tests how far the two crystals would react in time, or whether this interface could be grown. Other faces, endings or oxygen contents can give very different values."], "caution": "Some of these results are doubtful; see the notes after them.", "substrate": {"formula": "ZnSnO3", "space_group": "R3c", "lattice_lengths_A": [5.268, 5.268, 13.991], "face": "(11-20)", "cells_in_the_ending": 1, "outer_planes_before_relaxing": "O₃, Zn₂Sn₂ at 1.0 Å, O₃ at 1.9 Å, O₃ at 2.8 Å", "on_the_relaxed_bare_face": "each element's outermost atom lies at a depth of 0.0 Å for O, 0.9 Å for Zn and 1.1 Å for Sn", "hse06_gap_eV": 3.15, "r2scan_rvv10_gap_without_spin_orbit_coupling_eV": 1.97, "spin_orbit_coupling_included": true, "bare_ionisation_energy_eV": 8.79, "bare_electron_affinity_eV": 5.64}, "film": {"formula": "AlP", "space_group": "F-43m", "lattice_lengths_A": [5.464, 5.464, 5.464], "face": "(110)", "cells_in_the_ending": 1, "outer_planes_before_relaxing": "AlP, AlP at 1.9 Å", "on_the_relaxed_bare_face": "each element's outermost atom lies at a depth of 0.0 Å for P and 0.6 Å for Al", "note": "The lattice lengths are the unstrained crystal's, and the bare levels the strained film's.", "hse06_gap_eV": 2.27, "r2scan_rvv10_gap_without_spin_orbit_coupling_eV": 1.86, "spin_orbit_coupling_included": false, "bare_ionisation_energy_eV": 6.32, "bare_electron_affinity_eV": 4.05}, "fit": "2 cells of AlP(110) on 1 of ZnSnO₃(11-20), with [001] along [1-10-1], in 42.6 Å² and 110 atoms; the film is strained by +4.5% and −3.6% in the plane and −0.3% along its normal", "values": {"valence_offset_eV": 1.64, "conduction_offset_eV": 0.76, "work_of_separation_J_per_m2": 2.13, "shortest_distance_across_A": 1.68, "interface_dipole_eV": -0.83, "alignment": "staggered (type II), with the lower conduction edge in ZnSnO₃ and the higher valence edge in AlP"}, "standard_errors": {}, "definitions": {"valence_offset_eV": "The film's valence edge less the substrate's.", "conduction_offset_eV": "The film's conduction edge less the substrate's.", "work_of_separation_J_per_m2": "The energy to part the interface into two relaxed slabs, with the film still strained.", "shortest_distance_across_A": "The shortest distance between an atom of the substrate and one of the film.", "interface_dipole_eV": "How far joining raises the film's levels against the substrate's, from where a common vacuum level puts them."}, "search": ["the learned potential PET-MAD, with D3's dispersion, relaxed 32 placings, and has a work of separation of 2.10 J/m² for this one", "ZnSnO₃ ends, before relaxing and in one cell of its face, in O₃, Zn₂Sn₂ at 1.0 Å, O₃ at 1.9 Å, O₃ at 2.8 Å", "AlP ends, before relaxing and in one cell of its face, in AlP, AlP at 1.9 Å"], "other_endings": [], "bonding": "shortest distance across 1.68 Å (P–O, the film's atom first); contacts within 1.17 times their covalent radii and 0.7 Å of both atoms' shortest: P–O 2.4 per nm² at 1.68 Å, Al–O 4.7 per nm² at 1.74 Å, P–Sn 2.4 per nm² at 2.80 Å", "structure": {"cell_A": [[5.568, 0.0, 0.0], [0.584, 7.642, 0.0], [0.0, 0.0, 50.4]], "symbols": "O O O Zn Zn Sn Sn O O O O O O Zn Zn Sn Sn O O O O O O Zn Zn Sn Sn O O O O O O Zn Zn Sn Sn O O O O O O Zn Zn Sn Sn O O O O O O Zn Zn Sn Sn O O O O O O Zn Zn Sn Sn O O O Al P Al P Al P Al P Al P Al P Al P Al P Al P Al P Al P Al P Al P Al P Al P Al P Al P Al P Al P Al P", "substrate_atoms": 70, "positions_from_the_learned_potential_A": [[4.34, 4.9, 6.82], [0.67, 2.05, 7.13], [2.63, 7.43, 7.2], [0.09, 0.1, 7.84], [5.42, 3.66, 7.7], [2.41, 1.66, 8.02], [2.92, 5.56, 7.95], [2.57, 3.58, 8.65], [0.97, 5.89, 8.63], [4.17, 0.98, 8.82], [1.39, 0.93, 9.64], [3.76, 5.89, 9.76], [5.27, 3.55, 9.75], [3.11, 3.84, 10.54], [3.41, 7.62, 10.59], [5.67, 5.47, 10.47], [5.32, 1.67, 10.54], [5.53, 7.38, 11.27], [3.46, 2.05, 11.37], [1.68, 4.78, 11.56], [4.46, 4.78, 12.13], [0.67, 2.05, 12.32], [2.76, 7.38, 12.42], [6.15, 7.64, 13.17], [5.86, 3.82, 13.17], [2.55, 1.66, 13.17], [2.84, 5.48, 13.17], [2.47, 3.56, 13.92], [0.96, 5.88, 14.01], [4.16, 0.96, 14.21], [1.38, 0.96, 14.76], [3.74, 5.88, 14.96], [5.25, 3.56, 15.05], [3.08, 3.82, 15.8], [3.37, 7.64, 15.8], [5.63, 5.48, 15.8], [5.33, 1.66, 15.8], [5.55, 7.38, 16.55], [3.45, 2.05, 16.65], [1.67, 4.78, 16.84], [4.46, 4.78, 17.4], [0.67, 2.05, 17.59], [2.76, 7.38, 17.68], [6.15, 7.64, 18.44], [5.86, 3.82, 18.44], [2.55, 1.66, 18.44], [2.84, 5.48, 18.44], [2.47, 3.56, 19.19], [0.96, 5.88, 19.28], [4.15, 0.95, 19.47], [1.4, 0.96, 20.05], [3.7, 5.87, 20.26], [5.25, 3.54, 20.29], [2.97, 3.91, 21.17], [2.79, 0.01, 21.1], [5.61, 5.46, 21.03], [5.33, 1.67, 21.02], [5.53, 7.38, 21.72], [3.5, 2.12, 22.01], [1.54, 4.79, 22.19], [4.41, 4.75, 22.64], [0.79, 1.87, 22.83], [2.93, 7.44, 23.06], [0.94, 7.54, 23.39], [5.83, 3.66, 23.39], [2.71, 1.74, 23.86], [3.46, 5.73, 24.18], [1.82, 3.55, 24.69], [5.34, 6.65, 24.61], [4.4, 2.4, 24.78], [3.39, 4.2, 42.97], [4.66, 6.05, 43.58], [5.9, 6.11, 41.56], [1.59, 4.15, 41.48], [2.99, 4.21, 39.54], [4.54, 6.06, 39.58], [5.9, 6.12, 37.64], [1.59, 4.15, 37.64], [2.97, 4.21, 35.71], [4.52, 6.07, 35.72], [5.9, 6.12, 33.79], [1.59, 4.15, 33.79], [2.97, 4.21, 31.86], [4.52, 6.07, 31.86], [5.87, 6.13, 29.93], [1.6, 4.19, 29.91], [3.01, 4.22, 27.97], [4.55, 6.1, 27.95], [0.56, 6.31, 26.12], [1.37, 4.05, 26.21], [3.1, 0.38, 42.97], [4.37, 2.23, 43.58], [5.61, 2.29, 41.56], [1.3, 0.33, 41.48], [2.7, 0.39, 39.54], [4.25, 2.24, 39.58], [5.61, 2.3, 37.64], [1.3, 0.33, 37.64], [2.68, 0.39, 35.71], [4.23, 2.24, 35.72], [5.61, 2.3, 33.79], [1.3, 0.33, 33.79], [2.68, 0.39, 31.86], [4.23, 2.24, 31.86], [5.66, 2.32, 29.99], [1.28, 0.31, 29.95], [2.68, 0.42, 28.06], [4.17, 2.23, 28.19], [5.36, 2.25, 26.22], [1.45, 0.58, 26.07]], "relaxed_positions_A": [[4.34, 4.9, 6.82], [0.67, 2.05, 7.13], [2.63, 7.43, 7.2], [0.09, 0.1, 7.84], [5.42, 3.66, 7.7], [2.41, 1.66, 8.02], [2.92, 5.56, 7.95], [2.57, 3.58, 8.65], [0.97, 5.89, 8.63], [4.17, 0.98, 8.82], [1.39, 0.93, 9.64], [3.76, 5.89, 9.76], [5.27, 3.55, 9.75], [3.11, 3.84, 10.54], [3.41, 7.62, 10.59], [5.67, 5.47, 10.47], [5.32, 1.67, 10.54], [5.53, 7.38, 11.27], [3.46, 2.05, 11.37], [1.68, 4.78, 11.56], [4.46, 4.78, 12.13], [0.67, 2.05, 12.32], [2.76, 7.38, 12.42], [6.15, 7.64, 13.17], [5.86, 3.82, 13.17], [2.55, 1.66, 13.17], [2.84, 5.48, 13.17], [2.47, 3.56, 13.92], [0.96, 5.88, 14.01], [4.16, 0.96, 14.21], [1.38, 0.96, 14.76], [3.74, 5.88, 14.96], [5.25, 3.56, 15.05], [3.08, 3.82, 15.8], [3.37, 7.64, 15.8], [5.63, 5.48, 15.8], [5.33, 1.66, 15.8], [5.55, 7.38, 16.55], [3.45, 2.05, 16.65], [1.67, 4.78, 16.84], [4.46, 4.78, 17.4], [0.67, 2.05, 17.59], [2.76, 7.38, 17.68], [6.15, 7.64, 18.44], [5.86, 3.82, 18.44], [2.55, 1.66, 18.44], [2.84, 5.48, 18.44], [2.47, 3.56, 19.19], [0.96, 5.88, 19.28], [4.16, 0.96, 19.46], [1.4, 0.96, 20.05], [3.71, 5.87, 20.24], [5.24, 3.54, 20.29], [2.97, 3.9, 21.18], [2.79, 0.0, 21.11], [5.6, 5.46, 21.03], [5.32, 1.67, 21.02], [5.53, 7.38, 21.72], [3.49, 2.11, 22.01], [1.54, 4.8, 22.17], [4.42, 4.75, 22.63], [0.79, 1.86, 22.82], [2.93, 7.43, 23.07], [0.94, 7.54, 23.38], [5.83, 3.66, 23.38], [2.7, 1.72, 23.87], [3.47, 5.72, 24.18], [1.8, 3.53, 24.67], [5.34, 6.67, 24.61], [4.39, 2.37, 24.77], [3.39, 4.23, 43.01], [4.66, 6.08, 43.62], [5.9, 6.14, 41.6], [1.59, 4.18, 41.52], [2.99, 4.24, 39.58], [4.54, 6.1, 39.62], [5.9, 6.16, 37.68], [1.59, 4.19, 37.68], [2.97, 4.24, 35.75], [4.52, 6.1, 35.75], [5.9, 6.16, 33.83], [1.59, 4.19, 33.83], [2.97, 4.24, 31.9], [4.52, 6.1, 31.9], [5.87, 6.15, 29.96], [1.6, 4.21, 29.94], [2.99, 4.25, 27.99], [4.56, 6.11, 27.97], [0.56, 6.32, 26.12], [1.36, 4.07, 26.2], [3.1, 0.41, 43.01], [4.36, 2.26, 43.62], [5.61, 2.32, 41.6], [1.3, 0.36, 41.52], [2.69, 0.42, 39.58], [4.25, 2.27, 39.62], [5.61, 2.33, 37.68], [1.29, 0.36, 37.68], [2.68, 0.42, 35.75], [4.22, 2.27, 35.75], [5.61, 2.33, 33.83], [1.29, 0.36, 33.83], [2.68, 0.42, 31.9], [4.22, 2.27, 31.9], [5.66, 2.35, 30.01], [1.28, 0.34, 29.98], [2.69, 0.44, 28.08], [4.17, 2.26, 28.2], [5.35, 2.26, 26.22], [1.44, 0.59, 26.1]], "largest_force_eV_per_A": 0.045}, "notes_on_the_results": {"warnings": ["The joined cell has rearranged, moving an atom of O in ZnSnO₃ by 1.4 Å, and another search could end elsewhere."]}, "run_times": ["structure search with the learned potential PET-MAD and D3 (110 atoms): 276 s on 16 vCPUs (AMD EPYC).", "r²SCAN+rVV10 potentials and edges of a bulk crystal in our DFT code, 2 runs (2 to 10 atoms): 10 to 12 s each on 16 vCPUs (AMD EPYC).", "HSE06 band edges of a bulk crystal in our DFT code, 2 runs (2 to 10 atoms): 4 to 19 s each on 16 vCPUs (AMD EPYC).", "r²SCAN+rVV10 relaxation of a slab in our DFT code, 3 runs (40 to 110 atoms): 47 to 171 s each on 16 vCPUs (AMD EPYC, Intel Xeon).", "r²SCAN+rVV10 single point of a slab in our DFT code, 3 runs (40 to 110 atoms): 22 to 90 s each on 16 vCPUs (AMD EPYC)."]}